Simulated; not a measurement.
{"series": "Pairs of Cd on a site of Ga with a defect on a site of P in zinc-blende GaP, at the charge -2", "what_changes": "the partner", "about": "These values are gathered from the members' own records, and the series may have further members that aren't given here. A pair of members is compared in the methods that have both. The methods disagree on it if two put it in opposite orders, each by more than any stated margin, and it's otherwise too close to tell if one is within that margin. Signs are counted likewise. A percentage is null where the mean size is within the margin. Agreement between methods doesn't show that they're right.", "quantities": [{"quantity": "the relaxation volume with the Fermi level tied to the valence band's edge, in Å³", "methods_and_checks": ["Plane-wave PAW DFT, from supercells' stresses, with each method on its own lattice. Against measurements, and as a share of their mean size, HSE06 missed the volumes of 12 dopants in Si, Ge, GaAs and diamond by 20% on average, the pressure shifts of 16 levels in Si, Ge, GaAs and InP by 19%, and the traceless dipoles of 6 defects in Si and diamond by 26%, with every clear sign right. Most of those levels' shifts are largely the band's own. No other host was checked, and so no oxide or nitride."], "members": [{"member": "O on a site of P", "HSE06": -4.5, "DD-r²SCAN": -4.6, "r²SCAN": -4.8}, {"member": "a vacancy of P", "HSE06": -13.5, "DD-r²SCAN": -13.4, "r²SCAN": -13.9}], "agreement": {"margin": 0.7, "all methods": {"on_each_member's_sign": {"agree": 2, "disagree": 0}, "on_each_pair's_order": {"agree": 1, "disagree": 0}}, "DD-r²SCAN against HSE06": {"on_each_member's_sign": {"agree": 2, "disagree": 0}, "on_each_pair's_order": {"agree": 1, "disagree": 0}, "mean_difference": 0.0, "mean_absolute_difference_as_percent_of_the_mean_size": 1.1, "mean_absolute_difference_in_changes_between_members_as_percent_of_their_mean_size": 2.2}, "r²SCAN against HSE06": {"on_each_member's_sign": {"agree": 2, "disagree": 0}, "on_each_pair's_order": {"agree": 1, "disagree": 0}, "mean_difference": -0.35, "mean_absolute_difference_as_percent_of_the_mean_size": 3.9, "mean_absolute_difference_in_changes_between_members_as_percent_of_their_mean_size": 1.1}}}]}